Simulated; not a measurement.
{"material": "I4/mmm VNi₃(001) on P2₁3 RuSi(100)", "family": "metals on semiconductors and insulators", "design": {"substrate": "RuSi", "film": "VNi3", "fit": 1}, "method": "One abrupt interface between two stoichiometric slabs in vacuum, at 0 K, with the film strained to the substrate. Each crystal was relaxed beforehand in r²SCAN+rVV10 in VASP. The learned potential PET-MAD ranked its faces and endings, and with D3 chose the arrangement, and but for a ferromagnet set the film's thinning and inner displacements and each slab's far face, which DFT holds as they are. r²SCAN+rVV10 in our DFT code (PAW, 480 eV, dipole correction) relaxed up to 6 Å on each side of the interface, and the same atoms of each slab alone, for up to three pairs of endings. The values are those of the pair with the highest work of separation less what its two cuts cost in the potential. Band edges are those of the unstrained bulk crystals in HSE06, plus any spin–orbit shift from r²SCAN in VASP, lined up by the atoms' potentials in each slab's middle, and followed to the interface along any field there.", "check_against_measurements": {"summary": "The barriers were compared with published measurements on 249 pairs, whatever face was measured and with a pair's two barriers related by its measured gap, and were 0.45 eV off for electrons and 0.53 for holes (root mean square), with the largest misses on wide gaps. Their differences between two substrates under one metal beat predicting none, though for electrons only narrowly without the gaps of over 5 eV, but those between two metals on one substrate didn't: they were 0.44 eV off against 0.38, though 70% of those measured at 0.2 eV or more had the right sign. The works were compared with those of 62 pairs, mostly from liquid drops on ceramics or glass and then raised by 28% (the median by which the solid metals' calculated surface energies exceed their liquids' measured surface tensions), and were 0.76 J/m² too high on average, most of all on nitrides, SiC and diamond, and their differences were worse than predicting none (1.04 against 0.54 J/m²). The dipole is unchecked. Where two metals' barriers were calculated to differ by 0.65 eV or more, the measured difference was typically a third of that, so a ranking of metals is the calculation's, and may not hold in real contacts. The 25 electron barriers that were calculated at 0.6 eV or less, with 1.5 eV or more for holes, were 0.5 eV too low on average. About a fifth of the library was added after this comparison: most of its magnets, ordered alloys and semimetals, every crystal of over 24 atoms, and those with Pr, Nd or a noble gas. Eleven electron barriers with those metals, seven of them Cr's, were then 0.77 eV off, or 0.43 without Cr on BN, which was 2.2 eV too low. Three more were stopped unfinished.", "properties": {"electron barrier": {"bar": "missed, with an error in a change of substrate of 0.63 eV, against a bar of 0.40 and 1.31 for predicting no change", "least_change_taken_as_resolved": "0.65 eV"}, "hole barrier": {"bar": "missed, with an error in a change of substrate of 0.80 eV, against a bar of 0.40 and 1.71 for predicting no change", "least_change_taken_as_resolved": "0.8 eV"}}, "failed": {"a barrier's change between two metals on one substrate": "an error of 0.44 eV, against a bar of 0.40 and 0.38 for predicting no change", "work of separation": "an error in a change of 1.04 J/m², against a bar of 0.45 and 0.54 for predicting no change"}}, "known_limit": "Against measurements of liquid metals on crystals with a gap, this method's works of separation did worse than predicting no change. They are those of ideal, clean faces, and can be many times the measured ones, above all on diamond, SiC and nitrides. Where a line on other endings gives only their values, their warnings weren't printed. Such an ending may have a field, charge in its bands, next to no gap or rearranged atoms, as about half of those in a test of junctions did.", "warnings": ["Nothing tests whether the two crystals would react, or whether this interface could be grown. Other faces, endings or oxygen contents can give very different values."], "caution": "Some of these results are doubtful; see the notes after them.", "substrate": {"formula": "RuSi", "space_group": "P2_13", "lattice_lengths_A": [4.701, 4.701, 4.701], "face": "(100)", "cells_in_the_ending": 1, "outer_planes_before_relaxing": "RuSi, RuSi at 1.1 Å, RuSi at 2.4 Å", "hse06_gap_eV": 0.7, "spin_orbit_coupling_included": true, "bare_ionisation_energy_eV": 4.97, "bare_electron_affinity_eV": 4.27}, "film": {"formula": "VNi3", "space_group": "I4/mmm", "lattice_lengths_A": [3.484, 3.484, 7.109], "face": "(001)", "cells_in_the_ending": 1, "outer_planes_before_relaxing": "VNi, Ni₂ at 1.8 Å", "bare_work_function_eV": 4.82}, "fit": "2 cells of VNi₃(001) on 1 of RuSi(100), with [1-10] along [010], in 22.1 Å² and 72 atoms; the film is strained by −4.6% and −4.6% in the plane and +4.2% along its normal", "values": {"electron_barrier_eV": 0.43, "hole_barrier_eV": 0.26, "work_of_separation_J_per_m2": 4.78, "shortest_distance_across_A": 2.3, "interface_dipole_eV": 0.12}, "standard_errors": {"electron_barrier_eV": 0.2, "hole_barrier_eV": 0.2}, "definitions": {"electron_barrier_eV": "The substrate's conduction edge less the Fermi level.", "hole_barrier_eV": "The Fermi level less the substrate's valence edge.", "work_of_separation_J_per_m2": "The energy to part the interface into two relaxed slabs, with the film still strained.", "shortest_distance_across_A": "The shortest distance between an atom of the substrate and one of the film.", "interface_dipole_eV": "How far joining raises the film's levels against the substrate's, from where a common vacuum level puts them.", "standard_errors": "Rough allowances for tied endings, a field in a slab or charge in r²SCAN's bands. They aren't statistical, and leave out the method's own error."}, "search": ["the learned potential PET-MAD, with D3's dispersion, relaxed 32 placings of 2 pairs of endings, and has a work of separation of 5.21 J/m² for this one", "RuSi ends, before relaxing and in one cell of its face, in RuSi, RuSi at 1.1 Å, RuSi at 2.4 Å", "VNi₃ ends, before relaxing and in one cell of its face, in VNi, Ni₂ at 1.8 Å"], "other_endings": ["in the same DFT with VNi₃ ending in Ni₂, VNi at 1.8 Å, which ranks 0.19 J/m² behind: electron barrier 0.42 eV, hole barrier 0.28 eV, dipole +0.03 eV and work of separation 4.59 J/m²"], "bonding": "shortest distance across 2.30 Å (Ni–Si, the film's atom first); contacts within 1.17 times their covalent radii and 0.7 Å of both atoms' shortest: Ni–Si 13.6 per nm² at 2.30–2.54 Å, V–Ru 13.6 per nm² at 2.34–2.85 Å, Ni–Ru 18.1 per nm² at 2.52–2.98 Å, V–Si 13.6 per nm² at 2.64–2.98 Å", "structure": {"cell_A": [[4.701, 0.0, 0.0], [0.0, 4.701, 0.0], [0.0, 0.0, 50.4]], "symbols": "Ru Si Si Ru Ru Si Si Ru Ru Si Si Ru Ru Si Si Ru Ru Si Si Ru Ru Si Si Ru Ru Si Si Ru Ru Si Si Ru Ru Si Si Ru Ru Si Si Ru Ni Ni V Ni Ni Ni V Ni Ni Ni V Ni Ni Ni V Ni Ni Ni V Ni Ni Ni V Ni Ni Ni V Ni Ni Ni V Ni", "substrate_atoms": 40, "positions_from_the_learned_potential_A": [[0.49, 2.01, 6.89], [2.88, 2.8, 6.92], [0.42, 4.34, 7.62], [2.85, 0.48, 7.78], [1.84, 2.91, 9.11], [4.28, 1.94, 9.11], [1.95, 0.43, 9.99], [4.15, 4.15, 10.13], [0.55, 1.79, 11.35], [2.77, 2.77, 11.5], [0.41, 4.29, 12.32], [2.92, 0.56, 12.47], [1.79, 2.92, 13.69], [4.29, 1.94, 13.84], [1.94, 0.41, 14.67], [4.14, 4.14, 14.82], [0.56, 1.79, 16.04], [2.76, 2.76, 16.2], [0.41, 4.29, 17.02], [2.92, 0.56, 17.17], [1.79, 2.92, 18.39], [4.29, 1.94, 18.55], [1.94, 0.41, 19.37], [4.14, 4.14, 19.52], [0.56, 1.79, 20.74], [2.76, 2.76, 20.9], [0.41, 4.29, 21.72], [2.92, 0.56, 21.87], [1.79, 2.92, 23.09], [4.29, 1.94, 23.25], [1.93, 0.42, 24.06], [4.14, 4.14, 24.2], [0.56, 1.8, 25.45], [2.76, 2.78, 25.59], [0.44, 4.26, 26.38], [2.87, 0.55, 26.49], [1.78, 2.83, 27.86], [4.27, 1.91, 27.94], [1.74, 0.49, 28.68], [4.14, 4.22, 28.75], [1.87, 1.29, 43.51], [4.22, 1.29, 43.51], [0.69, 0.11, 41.75], [0.69, 2.46, 41.75], [4.21, 1.29, 39.89], [1.86, 1.29, 39.89], [0.69, 2.46, 38.06], [0.69, 0.11, 38.06], [1.86, 1.29, 36.21], [4.22, 1.29, 36.21], [0.69, 0.16, 34.35], [0.69, 2.46, 34.39], [4.21, 1.31, 32.47], [1.89, 1.32, 32.48], [0.8, 2.6, 30.5], [0.71, 0.26, 30.75], [4.22, 3.64, 43.51], [1.87, 3.64, 43.51], [3.04, 2.46, 41.75], [3.04, 0.11, 41.75], [1.86, 3.64, 39.89], [4.22, 3.64, 39.89], [3.04, 0.11, 38.06], [3.04, 2.46, 38.06], [4.22, 3.64, 36.21], [1.86, 3.64, 36.21], [3.04, 2.44, 34.39], [3.04, 0.11, 34.35], [1.83, 3.62, 32.6], [4.23, 3.61, 32.58], [3.01, 4.35, 30.83], [3.2, 1.9, 30.06]], "relaxed_positions_A": [[0.49, 2.01, 6.89], [2.88, 2.8, 6.92], [0.42, 4.34, 7.62], [2.85, 0.48, 7.78], [1.84, 2.91, 9.11], [4.28, 1.94, 9.11], [1.95, 0.43, 9.99], [4.15, 4.15, 10.13], [0.55, 1.79, 11.35], [2.77, 2.77, 11.5], [0.41, 4.29, 12.32], [2.92, 0.56, 12.47], [1.79, 2.92, 13.69], [4.29, 1.94, 13.84], [1.94, 0.41, 14.67], [4.14, 4.14, 14.82], [0.56, 1.79, 16.04], [2.76, 2.76, 16.2], [0.41, 4.29, 17.02], [2.92, 0.56, 17.17], [1.79, 2.92, 18.39], [4.29, 1.94, 18.55], [1.94, 0.41, 19.37], [4.14, 4.14, 19.52], [0.56, 1.79, 20.74], [2.76, 2.76, 20.9], [0.41, 4.29, 21.72], [2.92, 0.56, 21.87], [1.79, 2.92, 23.09], [4.29, 1.94, 23.25], [1.93, 0.41, 24.07], [4.14, 4.13, 24.21], [0.55, 1.79, 25.44], [2.76, 2.77, 25.61], [0.44, 4.26, 26.4], [2.89, 0.54, 26.51], [1.75, 2.82, 27.84], [4.24, 1.87, 28.0], [1.74, 0.47, 28.7], [4.1, 4.17, 28.81], [1.88, 1.32, 43.59], [4.23, 1.32, 43.59], [0.7, 0.14, 41.84], [0.7, 2.49, 41.83], [4.23, 1.32, 39.98], [1.88, 1.32, 39.98], [0.7, 2.49, 38.14], [0.7, 0.14, 38.14], [1.88, 1.32, 36.29], [4.23, 1.32, 36.29], [0.7, 0.17, 34.42], [0.7, 2.48, 34.44], [4.24, 1.33, 32.51], [1.91, 1.37, 32.52], [0.79, 2.64, 30.52], [0.74, 0.29, 30.77], [4.23, 3.67, 43.59], [1.88, 3.67, 43.59], [3.05, 2.49, 41.84], [3.05, 0.14, 41.83], [1.88, 3.67, 39.98], [4.23, 3.67, 39.98], [3.05, 0.14, 38.14], [3.05, 2.49, 38.14], [4.23, 3.67, 36.29], [1.88, 3.67, 36.29], [3.05, 2.48, 34.45], [3.05, 0.15, 34.4], [1.84, 3.66, 32.64], [4.23, 3.63, 32.62], [3.04, 4.43, 30.87], [3.18, 1.96, 30.17]], "largest_force_eV_per_A": 0.046}, "notes_on_the_results": {"warnings": ["Alone, the slab of RuSi has states deep in its gap, as a face that isn't fully reconstructed does. Its bare levels, the dipole and the work may therefore be far from a real surface's.", "The Fermi level has reached r²SCAN's own valence band, whose carriers hold it back, so the barriers are less sure. The edges are read just behind the relaxed atoms."]}, "run_times": ["structure search with the learned potential PET-MAD and D3 (72 atoms): 187 s on 16 vCPUs (AMD EPYC).", "r²SCAN+rVV10 potentials and edges of a bulk crystal in our DFT code (8 atoms): 6 s on 16 vCPUs (AMD EPYC).", "HSE06 band edges of a bulk crystal in our DFT code (8 atoms): 9 s on 16 vCPUs (AMD EPYC).", "r²SCAN+rVV10 relaxation of a slab in our DFT code, 5 runs (32 to 72 atoms): 53 to 379 s each on 16 vCPUs (AMD EPYC, Intel Xeon).", "r²SCAN+rVV10 single point of a slab in our DFT code, 5 runs (32 to 72 atoms): 47 to 351 s each on 16 vCPUs (AMD EPYC, Intel Xeon)."]}